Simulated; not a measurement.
{"subject": "Diffusion of Ti along the Σ3 (112)[1-10] symmetric tilt boundary of Al (fcc)", "series": ["Solutes and the host's own atoms diffusing along the Σ3 (112)[1-10] symmetric tilt boundary of Al (fcc), in which the moving element changes", "Diffusion of Ti along grain boundaries of Al (fcc), in which the boundary changes", "Diffusion of Ti along the Σ3 (112)[1-10] symmetric tilt boundary of metals, in which the host changes"], "method": "Plane-wave PAW r²SCAN, at a cutoff of 360 eV, with no spin–orbit coupling, zero-point energy, tunnelling or entropy. The periodic cell has 128 sites and one defect, 8.9 Å from its images. Its size is fixed, as are the atoms at its second boundary, 13.4 Å away. The perfect crystal's cell has 108 sites, and meshes that are about as dense. The perfect crystal's lowest form was also relaxed in r²SCAN in a cell of 256 sites. That changes its lowest energy by -0.12 eV in r²SCAN, and the segregation energies count from there. PBEsol and RPBE take r²SCAN's change. The perfect crystal's barriers are still the smaller cell's. A learned potential proposed the defect's forms and the hops between them, some of several atoms at once, within about 4.5 Å of the boundary. An optimiser of ours then relaxed on r²SCAN's forces the forms that might be lowest, and the forms and saddles of the lowest routes, aiming at 0.03 eV/Å, on 4 k-points and with a Gaussian smearing of 0.25 eV. Those runs had no spin. It passed by those of the host's hops that the potential, corrected by the case's DFT results, put about 0.3 eV or more under their route's top. Hops in which atoms pass from site to site in a ring round the cell were left out. Each relaxed hop was traced from end to end, in steps that move no atom by more than about 1 Å, so a short one may have no points but its ends and its top. No frequencies were calculated. Each energy is a single point on 26 k-points, with a search for lower electronic states, extrapolated from a smearing of 0.15 eV. There the program solves a few k-points and interpolates to the rest, and the search's trials take a coarser mesh. The other methods are such single points on r²SCAN's deciding structures, on 26 k-points, scaled to their own volume of Al: PBEsol (330 eV, lengths × 1.0048) and RPBE (330 eV, lengths × 1.0177). Lengths, charges and moments are r²SCAN's. A route is a chain of hops that carries Ti on without end, at least partly along the named direction, and its migration barrier is its highest point over that defect's lowest form. A guest and its vacancy or extra atom travel together, within about half the cell's width, so routes on which they part are left out. Each activation energy counts from the lowest state in its own cell, so where the boundary binds the mover it can have a higher one than the crystal and still carry more. An activation energy adds the cost of forming that defect from the lowest state of Ti in the same cell, with the host's atoms taken from or given to the perfect crystal.", "known_errors": "In random cases without a gap, a second search, twice as hard and on another potential, changed the easiest direction's value by 0.03 eV on average (2% of the mean value), and by over 0.1 eV in 4 of 32, and the other direction's by 0.02 eV on average (1% of the mean value), and by over 0.1 eV in 3 of 32. In tests, mostly of metals' grain boundaries, a new search in a cell of about twice the area changed the easiest direction's value by 0.15 eV on average (8% of the mean value), and by over 0.1 eV in 7 of 12, and the other direction's by 0.13 eV on average (6% of the mean value), and by over 0.1 eV in 3 of 11. One ordered boundary or interface at 0 K isn't a real one, which is more disordered and has many routes. Ti in Al still feels its images in these cells. ", "lab_check": "This sort missed its lab check, of activation energies in metals. Differences between guests in one metal were off by 0.41 eV, or 148% of their measured size. Differences between metals' self-diffusion were off by 0.50 eV, or 54% of their measured size. Most guests' measurements are of the triple product, which includes segregation, and were compared with the route's top over the guest in the perfect crystal. The median of three of our higher-energy boundaries stood for a polycrystal. Each was taken in its easiest direction, though a real polycrystal needs the harder ones too.", "clean_boundary": {"method": "r²SCAN", "crystal": "fcc", "sigma": 3, "disorientation_deg": 60.0, "energy_J_m2": 0.508, "excess_volume_A": 0.34, "work_of_separation_J_m2": 1.65, "roomiest_hole_radius_A": 2.2, "roomiest_hole_radius_in_the_bulk_A": 2.0, "repeat_in_coincidence_cells": 1, "found_by": "A search of 2,424 trials on interatomic potentials, ranked by the learned PET-MAD, varied the grains' slide, the boundary's number of atoms and its repeat, at the crystal's composition. r²SCAN relaxed the lowest candidates, and this is the lowest of those that ended soundly, or the simplest that ties with it."}, "in_the_perfect_crystal": [{"defect": "Ti on a site", "searched": {"PET-MAD": {"starts": 5, "forms": 1}, "r²SCAN": {"forms": 1}}, "forms": [{"form": "A", "Ti": {"neighbours_A": {"Al": [2.8, 2.8, 2.8, 2.8, 2.8, 2.8, 2.8, 2.8, 2.8, 2.8, 2.81, 2.81]}, "next_atom_beyond_those_A": 4.01, "Voronoi_volume_A3": 15.6, "from_the_nearest_Al_site_A": 0.0}, "over_the_lowest_form_eV": {"r²SCAN": 0.0}}], "lowest_form_over_the_lowest_state_of_Ti_here_eV": {"r²SCAN": 0.0, "PBEsol": 0.0, "RPBE": 0.0}}, {"defect": "Ti in place of Al, with one Al vacancy", "searched": {"PET-MAD": {"starts": 20, "forms": 5, "paths": 15}, "r²SCAN": {"forms": 4, "paths": 1}}, "forms": [{"form": "A", "Ti": {"neighbours_A": {"Al": [2.79, 2.79, 2.8, 2.8, 2.8, 2.8, 2.8, 2.8, 2.82, 2.82, 2.82, 2.82]}, "next_atom_beyond_those_A": 3.99, "Voronoi_volume_A3": 15.6, "from_the_nearest_Al_site_A": 0.03}, "emptiest_Al_site_before_it_was_emptied": {"neighbours_A": {"Al": [2.82, 2.82, 2.82, 2.82, 2.82, 2.82, 2.82, 2.82, 2.82, 2.82, 2.82, 2.82]}, "next_atom_beyond_those_A": 3.99, "Voronoi_volume_A3": 15.9}, "nearest_atom_to_that_site_now_A": 2.77, "Ti_to_that_A": 3.96, "over_the_lowest_form_eV": {"r²SCAN": 0.0}}, {"form": "B", "Ti": {"neighbours_A": {"Al": [2.79, 2.79, 2.79, 2.79, 2.79, 2.8, 2.8, 2.8, 2.8, 2.8, 2.8]}, "next_atom_beyond_those_A": 3.94, "Voronoi_volume_A3": 16.6, "from_the_nearest_Al_site_A": 0.0}, "emptiest_Al_site_before_it_was_emptied": {"neighbours_A": {"Al": [2.82, 2.82, 2.82, 2.82, 2.82, 2.82, 2.82, 2.82, 2.82, 2.82, 2.82, 2.82]}, "next_atom_beyond_those_A": 3.99, "Voronoi_volume_A3": 15.9}, "nearest_atom_to_that_site_now_A": 2.75, "Ti_to_that_A": 2.83, "over_the_lowest_form_eV": {"r²SCAN": 0.34}}], "lowest_form_over_the_lowest_state_of_Ti_here_eV": {"r²SCAN": 0.64, "PBEsol": 0.69, "RPBE": 0.57}, "main_hops": [{"hop": 1, "between_forms": ["B", "B"], "atoms_that_move_A": [["Ti", 2.83]], "Ti_at_the_top": {"neighbours_A": {"Al": [2.62, 2.62, 2.62, 2.62, 3.01, 3.01, 3.01, 3.02]}, "next_atom_beyond_those_A": 3.66, "Voronoi_volume_A3": 19.8}, "top_over_its_two_ends_eV": {"r²SCAN": [1.34, 1.34]}, "top_over_the_lowest_form_eV": {"r²SCAN": 1.68}}], "lowest_route_in_any_direction": {"hops_in_a_repeat": 4, "repeat_A": 2.83, "highest_hop": 1, "migration_barrier_eV": {"r²SCAN": 1.68, "PBEsol": 1.58, "RPBE": 1.48}}}, {"defect": "Ti as an interstitial, or on a site beside an interstitial Al atom", "not_calculated": "The learned potential put this defect's forms, and any routes that it found, over 1 eV above another's."}], "at_the_boundary": [{"defect": "Ti on a site", "searched": {"PET-MAD": {"starts": 26, "forms": 10}, "r²SCAN": {"forms": 4}}, "forms": [{"form": "A", "Ti": {"height_A": 3.07, "neighbours_A": {"Al": [2.73, 2.78, 2.78, 2.8, 2.8, 2.81, 2.81, 2.82, 2.83, 2.84, 2.85, 2.86]}, "next_atom_beyond_those_A": 3.94, "Voronoi_volume_A3": 15.7, "from_the_nearest_Al_site_A": 0.08}, "over_the_lowest_form_eV": {"r²SCAN": 0.0}}], "lowest_form_over_the_lowest_state_of_Ti_here_eV": {"r²SCAN": 0.0, "PBEsol": 0.0, "RPBE": 0.0}}, {"defect": "Ti in place of Al, with one Al vacancy", "searched": {"PET-MAD": {"starts": 210, "forms": 204, "paths": 321}, "r²SCAN": {"forms": 20, "paths": 12, "further_tops_looked_at": 6}}, "forms": [{"form": "A", "Ti": {"height_A": 3.06, "neighbours_A": {"Al": [2.71, 2.77, 2.79, 2.79, 2.81, 2.81, 2.82, 2.82, 2.84, 2.85, 2.85, 2.86]}, "next_atom_beyond_those_A": 3.95, "Voronoi_volume_A3": 15.7, "from_the_nearest_Al_site_A": 0.09}, "emptiest_Al_site_before_it_was_emptied": {"height_A": 1.68, "neighbours_A": {"Al": [2.7, 2.7, 2.75, 2.75, 2.76, 2.77, 2.77, 2.81, 2.81, 2.82, 2.82]}, "next_atom_beyond_those_A": 3.82, "Voronoi_volume_A3": 15.6}, "nearest_atom_to_that_site_now_A": 2.58, "Ti_to_that_A": 3.89, "over_the_lowest_form_eV": {"r²SCAN": 0.0}}, {"form": "B", "Ti": {"height_A": 3.05, "neighbours_A": {"Al": [2.72, 2.78, 2.79, 2.79, 2.79, 2.81, 2.81, 2.82, 2.85, 2.85, 2.86, 2.86]}, "next_atom_beyond_those_A": 3.95, "Voronoi_volume_A3": 15.7, "from_the_nearest_Al_site_A": 0.1}, "emptiest_Al_site_before_it_was_emptied": {"height_A": 1.68, "neighbours_A": {"Al": [2.7, 2.7, 2.75, 2.75, 2.76, 2.77, 2.77, 2.81, 2.81, 2.82, 2.82]}, "next_atom_beyond_those_A": 3.82, "Voronoi_volume_A3": 15.6}, "nearest_atom_to_that_site_now_A": 2.57, "Ti_to_that_A": 4.75, "over_the_lowest_form_eV": {"r²SCAN": 0.09}}, {"form": "C", "Ti": {"height_A": 1.84, "neighbours_A": {"Al": [2.74, 2.77, 2.78, 2.8, 2.8, 2.82, 2.84, 2.85, 2.85, 2.86, 2.89]}, "next_atom_beyond_those_A": 3.86, "Voronoi_volume_A3": 16.7, "from_the_nearest_Al_site_A": 1.48, "Bader_charge_e": 0.9}, "emptiest_Al_site_before_it_was_emptied": {"height_A": 2.07, "neighbours_A": {"Al": [2.78, 2.79, 2.81, 2.81, 2.81, 2.82, 2.82, 2.83, 2.83, 2.84, 2.84]}, "next_atom_beyond_those_A": 3.96, "Voronoi_volume_A3": 16.7}, "nearest_atom_to_that_site_now_A": 1.57, "Ti_to_that_A": 4.32, "host_atoms_well_off_their_sites": 5, "over_the_lowest_form_eV": {"r²SCAN": 0.73}}, {"form": "D", "Ti": {"height_A": 1.93, "neighbours_A": {"Al": [2.75, 2.75, 2.81, 2.82, 2.82, 2.82, 2.99, 3.01, 3.01, 3.14, 3.16, 3.17]}, "next_atom_beyond_those_A": 3.88, "Voronoi_volume_A3": 18.6, "from_the_nearest_Al_site_A": 0.28}, "emptiest_Al_site_before_it_was_emptied": {"height_A": 0.65, "neighbours_A": {"Al": [2.79, 2.81, 2.81, 2.82, 2.82, 2.82, 2.82, 2.85, 2.86, 2.86, 3.14]}, "next_atom_beyond_those_A": 3.97, "Voronoi_volume_A3": 17.3}, "nearest_atom_to_that_site_now_A": 2.65, "Ti_to_that_A": 2.66, "over_the_lowest_form_eV": {"r²SCAN": 0.75}}, {"form": "E", "Ti": {"height_A": 2.08, "neighbours_A": {"Al": [2.77, 2.78, 2.78, 2.78, 2.79, 2.79, 2.8, 2.8, 2.8, 2.83, 2.83]}, "next_atom_beyond_those_A": 3.94, "Voronoi_volume_A3": 16.3, "from_the_nearest_Al_site_A": 0.06}, "emptiest_Al_site_before_it_was_emptied": {"height_A": 2.07, "neighbours_A": {"Al": [2.78, 2.79, 2.81, 2.81, 2.81, 2.82, 2.82, 2.83, 2.83, 2.84, 2.84]}, "next_atom_beyond_those_A": 3.96, "Voronoi_volume_A3": 16.7}, "nearest_atom_to_that_site_now_A": 2.74, "Ti_to_that_A": 5.63, "over_the_lowest_form_eV": {"r²SCAN": 0.78}}, {"form": "F", "Ti": {"height_A": 2.07, "neighbours_A": {"Al": [2.77, 2.78, 2.79, 2.79, 2.79, 2.8, 2.8, 2.81, 2.81, 2.81, 2.82]}, "next_atom_beyond_those_A": 3.95, "Voronoi_volume_A3": 16.3, "from_the_nearest_Al_site_A": 0.03}, "emptiest_Al_site_before_it_was_emptied": {"height_A": 2.2, "neighbours_A": {"Al": [2.77, 2.77, 2.82, 2.82, 2.82, 2.82, 2.85, 2.92, 2.92, 2.99, 3.14]}, "next_atom_beyond_those_A": 3.69, "Voronoi_volume_A3": 17.8}, "nearest_atom_to_that_site_now_A": 2.66, "Ti_to_that_A": 5.92, "over_the_lowest_form_eV": {"r²SCAN": 0.81}}, {"form": "G", "Ti": {"height_A": 2.09, "neighbours_A": {"Al": [2.77, 2.78, 2.78, 2.79, 2.79, 2.8, 2.8, 2.8, 2.81, 2.81, 2.81]}, "next_atom_beyond_those_A": 3.96, "Voronoi_volume_A3": 16.2, "from_the_nearest_Al_site_A": 0.06, "Bader_charge_e": 0.88}, "emptiest_Al_site_before_it_was_emptied": {"height_A": 2.2, "neighbours_A": {"Al": [2.77, 2.77, 2.82, 2.82, 2.82, 2.82, 2.85, 2.92, 2.92, 2.99, 3.14]}, "next_atom_beyond_those_A": 3.69, "Voronoi_volume_A3": 17.8}, "nearest_atom_to_that_site_now_A": 2.68, "Ti_to_that_A": 5.21, "over_the_lowest_form_eV": {"r²SCAN": 0.84}}, {"form": "H", "Ti": {"height_A": 0.55, "neighbours_A": {"Al": [2.74, 2.75, 2.75, 2.81, 2.81, 2.81, 2.82, 2.87, 2.88, 2.94]}, "next_atom_beyond_those_A": 3.87, "Voronoi_volume_A3": 18.9, "from_the_nearest_Al_site_A": 0.14}, "emptiest_Al_site_before_it_was_emptied": {"height_A": 2.2, "neighbours_A": {"Al": [2.77, 2.77, 2.82, 2.82, 2.82, 2.82, 2.85, 2.92, 2.92, 2.99, 3.14]}, "next_atom_beyond_those_A": 3.69, "Voronoi_volume_A3": 17.8}, "nearest_atom_to_that_site_now_A": 2.68, "Ti_to_that_A": 2.98, "over_the_lowest_form_eV": {"r²SCAN": 0.91}}], "lowest_form_over_the_lowest_state_of_Ti_here_eV": {"r²SCAN": 0.48, "PBEsol": 0.49, "RPBE": 0.41}, "main_hops": [{"hop": 1, "between_forms": ["C", "E"], "atoms_that_move_A": [["Al", 1.57], ["Al", 1.55], ["Ti", 1.53], ["Al", 1.09], ["Al", 1.07], ["Al", 0.97]], "Ti_at_the_top": {"height_A": 1.94, "neighbours_A": {"Al": [2.71, 2.74, 2.75, 2.76, 2.77, 2.81, 3.04, 3.08, 3.11, 3.14, 3.16, 3.18, 3.37, 3.39]}, "next_atom_beyond_those_A": 4.21, "Voronoi_volume_A3": 17.3}, "top_over_its_two_ends_eV": {"r²SCAN": [0.33, 0.27]}, "top_over_the_lowest_form_eV": {"r²SCAN": 1.06}}, {"hop": 2, "between_forms": ["one that isn't listed", "E"], "atoms_that_move_A": [["Al", 2.68]], "Al_at_the_top": {"height_A": 0.89, "neighbours_A": {"Al": [2.64, 2.75, 2.77, 3.02, 3.03, 3.17, 3.22, 3.25, 3.26, 3.27, 3.29]}, "next_atom_beyond_those_A": 3.61, "Voronoi_volume_A3": 21.0}, "top_over_the_lowest_form_eV": {"r²SCAN": 1.15}}, {"hop": 3, "between_forms": ["F", "G"], "atoms_that_move_A": [["Al", 2.8]], "Al_at_the_top": {"height_A": 1.5, "neighbours_A": {"Al": [2.63, 2.65, 2.78, 2.82, 2.85, 3.01, 3.01, 3.12]}, "next_atom_beyond_those_A": 3.68, "Voronoi_volume_A3": 21.9}, "top_over_its_two_ends_eV": {"r²SCAN": [0.38, 0.35]}, "top_over_the_lowest_form_eV": {"r²SCAN": 1.19}}, {"hop": 4, "between_forms": ["one that isn't listed", "one that isn't listed"], "atoms_that_move_A": [["Al", 2.65], ["Al", 1.09]], "Al_at_the_top": {"height_A": 1.94, "neighbours_A": {"Al": [2.55, 2.58, 2.67, 2.78], "Ti": [2.64]}, "next_atom_beyond_those_A": 3.16, "Voronoi_volume_A3": 20.4}, "top_over_the_lowest_form_eV": {"r²SCAN": 1.47}}, {"hop": 5, "between_forms": ["D", "H"], "atoms_that_move_A": [["Ti", 2.78]], "Ti_at_the_top": {"height_A": 1.05, "neighbours_A": {"Al": [2.74, 2.74, 2.74, 2.75, 2.94, 2.97, 3.12, 3.18, 3.22, 3.41]}, "next_atom_beyond_those_A": 3.55, "Voronoi_volume_A3": 21.0, "moment_muB": 0.69}, "top_over_its_two_ends_eV": {"r²SCAN": [0.74, 0.58]}, "top_over_the_lowest_form_eV": {"r²SCAN": 1.49}}, {"hop": 6, "between_forms": ["one that isn't listed", "one that isn't listed"], "atoms_that_move_A": [["Ti", 3.25]], "Ti_at_the_top": {"height_A": 0.83, "neighbours_A": {"Al": [2.73, 2.74, 2.76, 2.78, 2.8, 2.92, 2.97, 3.22, 3.26]}, "next_atom_beyond_those_A": 3.54, "Voronoi_volume_A3": 20.9, "Bader_charge_e": 0.97}, "top_over_the_lowest_form_eV": {"r²SCAN": 1.52}}], "lowest_route_along_[1-10]": {"hops_in_a_repeat": 10, "repeat_A": {"[1-10]": 2.82, "[11-1]": 0.0}, "highest_hop": 3, "migration_barrier_eV": {"r²SCAN": 1.19, "PBEsol": 1.14, "RPBE": 1.05}}, "lowest_route_along_[11-1]": {"hops_in_a_repeat": 15, "repeat_A": {"[1-10]": 0.0, "[11-1]": 6.92}, "highest_hop": 6, "migration_barrier_eV": {"r²SCAN": 1.52, "PBEsol": 1.54, "RPBE": 1.41}}}, {"defect": "Ti as an interstitial, or on a site beside an interstitial Al atom", "searched": {"PET-MAD": {"starts": 170, "forms": 62, "paths": 1270}, "r²SCAN": {"forms": 17, "paths": 17, "further_tops_looked_at": 22}}, "forms": [{"form": "A", "Ti": {"height_A": 2.98, "neighbours_A": {"Al": [2.75, 2.76, 2.77, 2.84, 2.85, 2.85, 2.87, 2.9, 2.91, 2.93, 2.93, 2.94, 2.94]}, "next_atom_beyond_those_A": 4.0, "Voronoi_volume_A3": 16.1, "from_the_nearest_Al_site_A": 0.17}, "Al_atom_farthest_off_a_site": {"height_A": 0.73, "neighbours_A": {"Al": [2.46, 2.51, 2.57, 2.66, 2.72, 2.73, 2.78, 2.79, 3.23], "Ti": [2.93]}, "next_atom_beyond_those_A": 3.63, "Voronoi_volume_A3": 15.2, "from_the_nearest_Al_site_A": 1.92}, "Ti_to_that_A": 2.93, "host_atoms_well_off_their_sites": 1, "over_the_lowest_form_eV": {"r²SCAN": 0.0}}, {"form": "B", "Ti": {"height_A": 1.72, "neighbours_A": {"Al": [2.67, 2.74, 2.77, 2.78, 2.78, 2.78, 2.78, 2.79, 2.81, 2.81, 2.84, 2.85]}, "next_atom_beyond_those_A": 3.89, "Voronoi_volume_A3": 15.3, "from_the_nearest_Al_site_A": 0.12}, "Al_atom_farthest_off_a_site": {"height_A": 0.6, "neighbours_A": {"Al": [2.45, 2.52, 2.59, 2.67, 2.67, 2.73, 2.74], "Ti": [2.67]}, "next_atom_beyond_those_A": 3.1, "Voronoi_volume_A3": 15.2, "from_the_nearest_Al_site_A": 1.83}, "Ti_to_that_A": 2.67, "host_atoms_well_off_their_sites": 1, "over_the_lowest_form_eV": {"r²SCAN": 0.04}}, {"form": "C", "Ti": {"height_A": 1.86, "neighbours_A": {"Al": [2.78, 2.79, 2.79, 2.8, 2.82, 2.82, 2.84, 2.86, 2.86, 2.91, 2.92]}, "next_atom_beyond_those_A": 3.79, "Voronoi_volume_A3": 17.0, "from_the_nearest_Al_site_A": 1.45}, "Al_atom_farthest_off_a_site": {"height_A": 0.3, "neighbours_A": {"Al": [2.49, 2.6, 2.69, 2.71, 2.72, 2.73, 2.76, 2.82, 2.9, 3.06]}, "next_atom_beyond_those_A": 3.48, "Voronoi_volume_A3": 16.0, "from_the_nearest_Al_site_A": 1.71}, "Ti_to_that_A": 4.87, "host_atoms_well_off_their_sites": 8, "over_the_lowest_form_eV": {"r²SCAN": 0.5}}, {"form": "D", "Ti": {"height_A": 0.32, "neighbours_A": {"Al": [2.7, 2.79, 2.8, 2.81, 2.83, 2.85, 2.87, 2.88, 2.9, 2.91, 3.02, 3.26]}, "next_atom_beyond_those_A": 3.76, "Voronoi_volume_A3": 17.3, "from_the_nearest_Al_site_A": 0.45}, "Al_atom_farthest_off_a_site": {"height_A": 0.45, "neighbours_A": {"Al": [2.46, 2.51, 2.6, 2.61, 2.61, 2.76, 2.9, 2.95, 2.99], "Ti": [2.7]}, "next_atom_beyond_those_A": 3.82, "Voronoi_volume_A3": 15.0, "from_the_nearest_Al_site_A": 1.84}, "Ti_to_that_A": 2.7, "host_atoms_well_off_their_sites": 2, "over_the_lowest_form_eV": {"r²SCAN": 0.54}}, {"form": "E", "Ti": {"height_A": 2.18, "neighbours_A": {"Al": [2.64, 2.74, 2.75, 2.75, 2.77, 2.77, 2.8, 2.8, 2.8, 2.85, 2.89]}, "next_atom_beyond_those_A": 3.76, "Voronoi_volume_A3": 15.8, "from_the_nearest_Al_site_A": 0.26}, "Al_atom_farthest_off_a_site": {"height_A": 0.58, "neighbours_A": {"Al": [2.47, 2.5, 2.63, 2.63, 2.68, 2.7, 2.77, 2.79, 2.92]}, "next_atom_beyond_those_A": 3.39, "Voronoi_volume_A3": 15.2, "from_the_nearest_Al_site_A": 1.86}, "Ti_to_that_A": 5.02, "host_atoms_well_off_their_sites": 1, "over_the_lowest_form_eV": {"r²SCAN": 0.6}}, {"form": "F", "Ti": {"height_A": 1.76, "neighbours_A": {"Al": [2.8, 2.83, 2.83, 2.84, 2.85, 2.86, 2.87, 2.88, 2.89, 2.94, 2.95, 3.04]}, "next_atom_beyond_those_A": 3.75, "Voronoi_volume_A3": 17.2, "from_the_nearest_Al_site_A": 1.55}, "Al_atom_farthest_off_a_site": {"height_A": 0.33, "neighbours_A": {"Al": [2.5, 2.58, 2.68, 2.69, 2.7, 2.75, 2.75, 2.84, 2.88]}, "next_atom_beyond_those_A": 3.58, "Voronoi_volume_A3": 16.0, "from_the_nearest_Al_site_A": 1.75}, "Ti_to_that_A": 4.92, "host_atoms_well_off_their_sites": 7, "over_the_lowest_form_eV": {"r²SCAN": 0.71}}, {"form": "G", "Ti": {"height_A": 1.74, "neighbours_A": {"Al": [2.6, 2.61, 2.63, 2.64, 2.68, 2.75, 2.77, 2.85, 2.9, 2.94, 2.97, 2.97]}, "next_atom_beyond_those_A": 4.15, "Voronoi_volume_A3": 14.8, "from_the_nearest_Al_site_A": 1.1}, "Al_atom_farthest_off_a_site": {"height_A": 0.11, "neighbours_A": {"Ti": [2.63], "Al": [2.69, 2.69, 2.72, 2.75, 2.79, 2.81, 2.82, 2.83, 2.89, 2.92]}, "next_atom_beyond_those_A": 3.9, "Voronoi_volume_A3": 15.7, "from_the_nearest_Al_site_A": 1.57}, "Ti_to_that_A": 2.63, "host_atoms_well_off_their_sites": 4, "over_the_lowest_form_eV": {"r²SCAN": 0.93}}, {"form": "H", "Ti": {"height_A": 0.71, "neighbours_A": {"Al": [2.5, 2.51, 2.63, 2.64, 2.66, 2.75, 2.78, 2.79, 2.89, 2.99]}, "next_atom_beyond_those_A": 3.64, "Voronoi_volume_A3": 15.2, "from_the_nearest_Al_site_A": 1.79}, "over_the_lowest_form_eV": {"r²SCAN": 0.94}}], "lowest_form_over_the_lowest_state_of_Ti_here_eV": {"r²SCAN": 0.84, "PBEsol": 0.72, "RPBE": 0.68}, "main_hops": [{"hop": 1, "between_forms": ["E", "F"], "atoms_that_move_A": [["Al", 1.44], ["Ti", 1.35], ["Al", 1.25], ["Al", 1.24], ["Al", 1.17], ["Al", 1.05], ["Al", 0.84], ["Al", 0.8]], "Ti_at_the_top": {"height_A": 1.91, "neighbours_A": {"Al": [2.71, 2.78, 2.78, 2.78, 2.82, 2.84, 2.85, 2.85, 2.9, 3.07, 3.18, 3.28, 3.31]}, "next_atom_beyond_those_A": 3.64, "Voronoi_volume_A3": 16.9}, "top_over_its_two_ends_eV": {"r²SCAN": [0.34, 0.23]}, "top_over_the_lowest_form_eV": {"r²SCAN": 0.94}}, {"hop": 2, "between_forms": ["E", "E"], "atoms_that_move_A": [["Al", 2.01]], "Al_at_the_top": {"height_A": 0.54, "neighbours_A": {"Al": [2.41, 2.49, 2.6, 2.61, 2.64]}, "next_atom_beyond_those_A": 2.95, "Voronoi_volume_A3": 16.6}, "top_over_its_two_ends_eV": {"r²SCAN": [0.45, 0.45]}, "top_over_the_lowest_form_eV": {"r²SCAN": 1.05}}, {"hop": 3, "between_forms": ["C", "G"], "atoms_that_move_A": [["Al", 1.54], ["Al", 1.47], ["Al", 1.33], ["Al", 1.26], ["Al", 1.21], ["Al", 1.15], ["Al", 1.12], ["Al", 0.84]], "Al_at_the_top": {"height_A": 1.28, "neighbours_A": {"Al": [2.6, 2.67, 2.69, 2.7, 2.75, 2.79, 2.88, 3.02, 3.09, 3.18], "Ti": [2.77]}, "next_atom_beyond_those_A": 3.81, "Voronoi_volume_A3": 16.7}, "top_over_its_two_ends_eV": {"r²SCAN": [0.56, 0.13]}, "top_over_the_lowest_form_eV": {"r²SCAN": 1.06}}, {"hop": 4, "between_forms": ["G", "one that isn't listed"], "atoms_that_move_A": [["Al", 1.63], ["Al", 1.43], ["Al", 1.05], ["Al", 0.88]], "Al_at_the_top": {"height_A": 1.08, "neighbours_A": {"Al": [2.59, 2.69, 2.7, 2.85, 2.94, 2.94, 2.98, 2.99, 2.99], "Ti": [2.62]}, "next_atom_beyond_those_A": 3.28, "Voronoi_volume_A3": 17.0}, "top_over_the_lowest_form_eV": {"r²SCAN": 1.07}}, {"hop": 5, "between_forms": ["one that isn't listed", "one that isn't listed"], "atoms_that_move_A": [["Al", 2.38], ["Ti", 1.75], ["Al", 1.54]], "Ti_at_the_top": {"height_A": 0.95, "neighbours_A": {"Al": [2.65, 2.66, 2.69, 2.75, 2.76, 2.76, 2.76, 2.76, 3.04, 3.05, 3.07]}, "next_atom_beyond_those_A": 3.61, "Voronoi_volume_A3": 16.3}, "top_over_the_lowest_form_eV": {"r²SCAN": 1.2}}, {"hop": 6, "between_forms": ["one that isn't listed", "one that isn't listed"], "atoms_that_move_A": [["Al", 2.19], ["Ti", 1.85], ["Al", 1.23], ["Al", 1.2], ["Al", 0.82]], "Ti_at_the_top": {"height_A": 0.62, "neighbours_A": {"Al": [2.5, 2.62, 2.62, 2.64, 2.74, 2.75, 2.81, 2.91, 2.99, 3.09]}, "next_atom_beyond_those_A": 3.5, "Voronoi_volume_A3": 16.1}, "top_over_the_lowest_form_eV": {"r²SCAN": 1.25}}, {"hop": 7, "between_forms": ["H", "D"], "atoms_that_move_A": [["Al", 2.34], ["Ti", 2.01], ["Al", 0.83]], "Ti_at_the_top": {"height_A": 0.44, "neighbours_A": {"Al": [2.49, 2.51, 2.62, 2.72, 2.75, 2.78, 2.85, 2.95, 3.04, 3.16]}, "next_atom_beyond_those_A": 3.51, "Voronoi_volume_A3": 16.4}, "top_over_its_two_ends_eV": {"r²SCAN": [0.36, 0.77]}, "top_over_the_lowest_form_eV": {"r²SCAN": 1.3}}], "lowest_route_along_[1-10]": {"highest_hop": 4, "migration_barrier_eV": {"r²SCAN": 1.07, "PBEsol": 0.87, "RPBE": 0.83}}, "lowest_route_along_[11-1]": {"highest_hop": 7, "migration_barrier_eV": {"r²SCAN": 1.3, "PBEsol": 1.16, "RPBE": 1.12}}}], "result": {"in the perfect crystal": {"carried_in_r²SCAN_by": "Ti in place of Al, with one Al vacancy", "activation_energy_eV": {"r²SCAN": 2.32, "PBEsol": 2.26, "RPBE": 2.06}}, "along [1-10]": {"carried_in_r²SCAN_by": "Ti in place of Al, with one Al vacancy", "activation_energy_eV": {"r²SCAN": 1.67, "PBEsol": 1.59, "RPBE": 1.47}}, "along [11-1]": {"carried_in_r²SCAN_by": "Ti in place of Al, with one Al vacancy", "activation_energy_eV": {"r²SCAN": 2.0, "PBEsol": 1.88, "RPBE": 1.8}}, "segregation_energy_eV_negative_if_bound": {"r²SCAN": -0.19, "PBEsol": -0.09, "RPBE": -0.09}, "easiest_top_over_the_lowest_state_in_the_perfect_crystal_eV": {"r²SCAN": 1.48, "PBEsol": 1.5, "RPBE": 1.38}, "easiest_direction_less_the_perfect_crystal_eV": {"r²SCAN": -0.65, "PBEsol": -0.67, "RPBE": -0.59}, "agreement": "The methods agree on the sign. In r²SCAN, PBEsol and RPBE the activation energy is lower along the boundary. They span 0.08 eV, or 12% of the largest.", "with_the_segregation_energy_counted": {"about": "That difference plus the segregation energy is the change in the activation energy of the flux of Ti, while it's dilute and in equilibrium with the perfect crystal. A strongly bound one soon fills its sites, and then gains less.", "easiest_direction_less_the_perfect_crystal_eV": {"r²SCAN": -0.84, "PBEsol": -0.76, "RPBE": -0.68}, "agreement": "The methods agree on the sign. In r²SCAN, PBEsol and RPBE that flux has a lower activation energy along the boundary. They span 0.16 eV, or 19% of the largest."}, "log10_rates": {"about": "The common logarithm of (kT/h) exp(−E/kT), per second, with that activation energy as E. The prefactor is assumed, and entropies and correlation are left out, so it may be off by a few powers of ten.", "at_100_C": {"easiest direction": {"r²SCAN": -9.7, "PBEsol": -8.6, "RPBE": -7.0, "spread": 2.7}, "perfect crystal": {"r²SCAN": -18.4, "PBEsol": -17.6, "RPBE": -14.9, "spread": 3.5}}, "at_400_C": {"easiest direction": {"r²SCAN": 0.6, "PBEsol": 1.2, "RPBE": 2.1, "spread": 1.5}, "perfect crystal": {"r²SCAN": -4.2, "PBEsol": -3.8, "RPBE": -2.3, "spread": 1.9}}}}, "structures": {"of": "Ti in place of Al, with one Al vacancy, at the boundary, relaxed in r²SCAN", "cell_A": [[5.6493, 6.9189, 0.0], [-5.6493, 6.9189, 0.0], [0.0, 0.0, 26.7754]], "boundary_at_z_A": 13.39, "symbols": "Al Al Al Al Al Al Al Al Al Al Al Al Al Al Al Al Al Al Al Al Al Al Al Al Al Al Al Al Al Al Al Al Al Al Al Al Al Al Al Al Al Al Al Al Al Al Al Al Al Al Al Al Al Al Al Al Al Al Al Al Al Al Al Al Al Al Al Al Al Al Al Al Al Al Al Al Al Al Al Al Al Al Al Al Al Al Al Al Al Al Al Al Al Al Al Al Al Al Al Al Al Al Al Al Al Al Al Al Al Al Al Al Al Al Al Al Al Al Al Al Al Al Al Al Al Al Ti", "lowest_form_A": [[-0.71, 11.77, 0.65], [-2.12, 9.58, 1.68], [-2.12, 13.43, 25.64], [-0.71, 8.85, 26.27], [2.12, 4.85, 0.65], [0.71, 2.66, 1.68], [0.71, 6.51, 25.64], [2.12, 1.93, 26.27], [2.12, 11.77, 0.65], [0.71, 9.58, 1.68], [0.71, 13.43, 25.64], [2.12, 8.85, 26.27], [4.94, 11.77, 0.65], [3.53, 9.58, 1.68], [3.53, 13.43, 25.64], [4.94, 8.85, 26.27], [-0.7, 7.24, 2.22], [-2.12, 11.9, 3.16], [-0.7, 9.58, 4.06], [-2.11, 7.27, 4.77], [-0.71, 11.9, 5.62], [-2.12, 9.58, 6.47], [-0.71, 7.27, 7.28], [-2.13, 11.88, 8.08], [-0.72, 9.58, 8.92], [-2.13, 7.27, 9.75], [-0.74, 11.9, 10.53], [-2.14, 9.59, 11.35], [-0.72, 7.28, 12.25], [-2.18, 11.86, 12.99], [-2.17, 9.06, 14.06], [-0.74, 11.18, 15.08], [-2.2, 13.43, 15.53], [-2.15, 11.1, 17.38], [-0.73, 13.41, 18.12], [-2.12, 8.82, 18.93], [-0.73, 11.14, 19.84], [-2.12, 13.45, 20.63], [-0.72, 8.83, 21.4], [-2.13, 11.15, 22.27], [-0.72, 13.46, 23.11], [-2.12, 8.83, 23.85], [-0.7, 11.14, 24.7], [2.12, 0.33, 2.23], [0.71, 4.98, 3.16], [2.12, 2.66, 4.06], [0.71, 0.35, 4.78], [2.12, 4.98, 5.62], [0.7, 2.66, 6.47], [2.11, 0.35, 7.27], [0.7, 4.97, 8.08], [2.11, 2.66, 8.9], [0.69, 0.35, 9.76], [2.1, 4.97, 10.53], [0.69, 2.66, 11.32], [2.1, 0.39, 12.31], [0.72, 4.93, 13.0], [0.7, 2.14, 14.04], [0.69, 6.54, 15.57], [2.1, 1.97, 16.46], [0.72, 4.23, 17.38], [2.12, 6.49, 18.1], [0.69, 1.89, 18.95], [2.12, 4.21, 19.83], [0.7, 6.53, 20.59], [2.1, 1.91, 21.42], [0.7, 4.23, 22.26], [2.11, 6.54, 23.09], [0.7, 1.92, 23.86], [2.12, 4.22, 24.69], [2.12, 7.24, 2.23], [0.7, 11.91, 3.16], [2.12, 9.58, 4.06], [0.71, 7.27, 4.77], [2.12, 11.9, 5.62], [0.7, 9.58, 6.47], [2.11, 7.27, 7.27], [0.69, 11.88, 8.07], [2.11, 9.58, 8.91], [0.7, 7.27, 9.76], [2.1, 11.89, 10.5], [0.69, 9.58, 11.34], [2.09, 7.28, 12.34], [0.69, 11.87, 12.91], [0.67, 8.98, 14.05], [2.11, 11.19, 15.08], [0.68, 13.5, 15.58], [2.07, 8.81, 16.5], [0.67, 11.1, 17.42], [2.08, 13.45, 18.12], [0.67, 8.8, 18.94], [2.08, 11.13, 19.83], [0.68, 13.45, 20.63], [2.1, 8.83, 21.41], [0.7, 11.15, 22.27], [2.11, 13.45, 23.1], [0.7, 8.83, 23.85], [2.12, 11.14, 24.69], [4.94, 7.24, 2.23], [3.53, 11.91, 3.15], [4.95, 9.58, 4.06], [3.53, 7.27, 4.78], [4.94, 11.9, 5.62], [3.52, 9.58, 6.47], [4.93, 7.27, 7.28], [3.52, 11.88, 8.07], [4.93, 9.58, 8.9], [3.51, 7.27, 9.76], [4.94, 11.88, 10.52], [3.51, 9.58, 11.33], [4.93, 7.3, 12.31], [3.52, 11.89, 12.9], [3.5, 9.0, 14.05], [4.92, 11.16, 15.1], [3.5, 13.52, 15.58], [4.9, 8.8, 16.51], [3.49, 11.14, 17.43], [4.92, 13.46, 18.08], [3.51, 8.8, 18.95], [4.94, 11.14, 19.8], [3.51, 13.45, 20.59], [4.93, 8.84, 21.42], [3.53, 11.15, 22.25], [4.94, 13.46, 23.08], [3.53, 8.84, 23.86], [4.94, 11.14, 24.69], [-0.75, 8.84, 16.45]], "top_of_the_easiest_route_A": [[-0.71, 11.77, 0.65], [-2.12, 9.58, 1.68], [-2.12, 13.43, 25.64], [-0.71, 8.85, 26.27], [2.12, 4.85, 0.65], [0.71, 2.66, 1.68], [0.71, 6.51, 25.64], [2.12, 1.93, 26.27], [2.12, 11.77, 0.65], [0.71, 9.58, 1.68], [0.71, 13.43, 25.64], [2.12, 8.85, 26.27], [4.94, 11.77, 0.65], [3.53, 9.58, 1.68], [3.53, 13.43, 25.64], [4.94, 8.85, 26.27], [-0.7, 7.24, 2.22], [-2.12, 11.92, 3.14], [-0.7, 9.6, 4.05], [-2.12, 7.29, 4.77], [-0.72, 11.92, 5.58], [-2.13, 9.6, 6.45], [-0.71, 7.29, 7.26], [-2.14, 11.91, 8.03], [-0.73, 9.6, 8.89], [-2.14, 7.32, 9.72], [-0.75, 11.89, 10.49], [-0.75, 7.37, 12.18], [-2.14, 11.92, 12.92], [-2.15, 9.08, 14.02], [-2.17, 13.5, 15.62], [-0.78, 8.79, 16.47], [-2.15, 11.13, 17.45], [-0.74, 13.43, 18.11], [-2.16, 8.79, 18.97], [-0.74, 11.13, 19.85], [-2.14, 13.44, 20.64], [-0.73, 8.82, 21.43], [-2.13, 11.13, 22.28], [-0.71, 13.45, 23.1], [-2.13, 8.83, 23.87], [-0.7, 11.14, 24.71], [2.12, 0.33, 2.21], [0.7, 5.0, 3.15], [2.12, 2.68, 4.05], [0.7, 0.37, 4.75], [2.11, 5.0, 5.58], [0.69, 2.68, 6.45], [2.1, 0.37, 7.25], [0.7, 4.98, 8.05], [2.11, 2.68, 8.89], [0.66, 0.36, 9.7], [2.12, 4.97, 10.5], [0.71, 2.71, 11.3], [2.1, 0.46, 12.18], [0.63, 5.03, 12.92], [0.63, 2.14, 14.02], [2.06, 4.29, 15.09], [0.65, 6.6, 15.61], [2.08, 1.95, 16.53], [0.65, 4.21, 17.44], [2.07, 6.51, 18.17], [0.68, 1.87, 18.98], [2.09, 4.2, 19.86], [0.67, 6.52, 20.63], [2.1, 1.9, 21.43], [0.7, 4.22, 22.28], [2.11, 6.53, 23.11], [0.7, 1.91, 23.86], [2.12, 4.22, 24.7], [2.12, 7.25, 2.21], [0.7, 11.91, 3.15], [2.12, 9.6, 4.05], [0.7, 7.29, 4.76], [2.11, 11.92, 5.61], [0.7, 9.59, 6.45], [2.11, 7.3, 7.22], [0.67, 11.9, 8.04], [2.11, 9.59, 8.89], [0.7, 7.28, 9.71], [2.08, 11.94, 10.5], [0.68, 9.62, 11.29], [2.08, 7.33, 12.22], [0.67, 11.92, 12.9], [0.65, 8.97, 14.02], [2.08, 11.08, 15.1], [-0.69, 11.25, 15.12], [2.07, 8.8, 16.57], [0.67, 11.1, 17.45], [2.08, 13.44, 18.0], [0.66, 8.81, 19.0], [2.09, 11.13, 19.86], [0.69, 13.43, 20.61], [2.09, 8.82, 21.43], [0.69, 11.13, 22.28], [2.11, 13.45, 23.1], [0.7, 8.83, 23.86], [2.12, 11.14, 24.7], [4.94, 7.25, 2.19], [3.53, 11.92, 3.15], [4.94, 9.6, 4.04], [3.52, 7.29, 4.74], [4.93, 11.92, 5.61], [3.52, 9.6, 6.45], [4.92, 7.3, 7.22], [3.52, 11.9, 8.07], [4.92, 9.59, 8.9], [3.51, 7.28, 9.71], [4.92, 11.93, 10.49], [3.51, 9.63, 11.34], [4.92, 7.34, 12.21], [3.48, 11.95, 12.91], [3.5, 8.92, 14.06], [4.85, 11.21, 15.11], [2.04, 13.7, 14.89], [4.94, 8.76, 16.5], [3.5, 11.1, 17.45], [4.89, 13.44, 18.09], [3.5, 8.8, 19.0], [4.92, 11.13, 19.86], [3.5, 13.44, 20.61], [4.92, 8.83, 21.43], [3.52, 11.14, 22.27], [4.93, 13.44, 23.1], [3.52, 8.83, 23.86], [4.94, 11.14, 24.7], [-2.12, 9.62, 11.29]]}, "run_times": ["search for forms and paths on the learned potential PET-MAD, 27 runs (107 to 129 atoms): 3 to 4,592 s each on 8 vCPUs (AMD EPYC, Intel Xeon).", "search for forms and paths on the learned potential PET-MAD, 2 runs (127 to 129 atoms): 2,026 to 5,611 s each on 16 vCPUs (AMD EPYC).", "r²SCAN relaxations of forms, paths and saddles in the DFT code, 57 runs (107 to 129 atoms): 28 to 1,358 s each on 8 vCPUs (AMD EPYC, Intel Xeon).", "r²SCAN single point, with a search for lower electronic states, in the DFT code, 9 runs (107 to 256 atoms): 18 to 30 s each on one H100.", "PBEsol stresses of the perfect crystal, for its lattice, in the DFT code (1 atoms): 4 s on 16 vCPUs (AMD EPYC).", "PBEsol single point, with a search for lower electronic states, in the DFT code, 7 runs (108 to 128 atoms): 78 to 144 s each on 16 vCPUs (AMD EPYC, Intel Xeon).", "RPBE stresses of the perfect crystal, for its lattice, in the DFT code (1 atoms): 4 s on 16 vCPUs (AMD EPYC).", "RPBE single point, with a search for lower electronic states, in the DFT code, 7 runs (108 to 128 atoms): 46 to 373 s each on 16 vCPUs (AMD EPYC, Intel Xeon).", "r²SCAN single point, with a search for lower electronic states, in the DFT code, 29 runs (127 to 129 atoms): 109 to 629 s each on 16 vCPUs (AMD EPYC, Intel Xeon).", "PBEsol single point, with a search for lower electronic states, in the DFT code, 10 runs (107 to 129 atoms): 10 to 23 s each on one H100.", "RPBE single point, with a search for lower electronic states, in the DFT code, 10 runs (107 to 129 atoms): 11 to 25 s each on one H100.", "r²SCAN single point, with a search for lower electronic states, in the DFT code (108 atoms): 119 s on 8 vCPUs (AMD EPYC).", "r²SCAN relaxation, 2 runs (108 to 256 atoms): 21 to 147 s each on 8 vCPUs (AMD EPYC, Intel Xeon)."]}